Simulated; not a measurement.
{"formula": "CoPTe", "space_group": "Pmn2_1", "property": "Bader charges", "method": {"name": "r²SCAN, with Bader's analysis of the density", "program": "our DFT code", "known_error": "In our tests on over 100 crystals, our DFT code's and VASP's mean charges of an element differed by 0.01 e in the median, and by about 0.3 e at most, in perchlorates, where our DFT code's match a calculation with all the electrons."}, "notes": ["A Bader charge is not an oxidation state: in a salt it's usually smaller, and in an alloy it also counts how the atoms share the space.", "Our own script averages the atoms' charges, and gives any maximum of the density on a bond between two like atoms of a non-metal or metalloid to those atoms.", "Electrons between the atoms, as in an electride, count as an atom's unless the density has a maximum there.", "The values leave out spin–orbit coupling."], "caution": "The crystal's structure or ground state is in some doubt; see the notes after the results.", "values": {"mean_charges_e": {"Co": 0.2, "P": -0.3, "Te": 0.1}, "mean_basin_volumes_Å3": {"Co": 11.2, "P": 17.6, "Te": 22.4}}, "structure": {"cell": {"a": 3.65, "b": 4.8, "c": 5.838}, "sites": [["Co", "2a", 0, 0.2837, 0], ["P", "2a", 0, 0.4691, 0.3599], ["Te", "2a", 0, 0.0434, 0.6203]], "relaxed_in": "r²SCAN", "starting_structure": "a guess, made by putting other elements into a known structure and scaling its cell"}, "ground_state": {"method": "r²SCAN", "program": "our DFT code", "energy_above_hull_meV_per_atom": 103, "magnetic_order": "none"}, "notes_on_the_results": {"notes": ["The remaining notes are on the crystal's structure and ground state.", "Another structure of this formula, one built by analogy with a form of CoPSe, in space group Pbca, lies 48 meV per atom below the crystal."]}, "run_times": {"this_property": ["Our DFT code, r²SCAN single point with Bader charges (6 atoms, 840 k-points): 39 s on 4 vCPUs (AMD EPYC)."]}}